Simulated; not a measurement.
{"series": "Adsorption of the chlorosilanes on fluorinated rutile SnO₂(110), with 4.7 terminal F and 4.7 bridging F per nm²", "what_changes": "the number of Cl", "about": "These values are gathered from the members' own records, and the series may have further members that aren't given here. A pair of members is compared in the methods that have both. The methods disagree on it if two put it in opposite orders, each by more than any stated margin, and it's otherwise too close to tell if one is within that margin. Signs are counted likewise. A percentage is null where the mean size is within the margin. Agreement between methods doesn't show that they're right.", "quantities": [{"quantity": "adsorption energy, in eV", "methods_and_checks": ["Plane-wave PAW DFT, with one adsorbate in a periodic slab's cell. A learned potential proposed the poses, r²SCAN+rVV10 relaxed the best, and the other functionals took its lowest structure, which they relaxed again on metals and left as it was elsewhere, so another form may be lower in them. Each value is for the lowest structure found in which the adsorbate stays whole, counted from the clean slab and the free adsorbate, and is negative for binding. A member that reacted in every start, or in effect in its lowest structure, is missing. Reactions weren't searched for and no barrier was calculated, so a member with no remark on a lower product may be only metastable too. Members can also differ in their cell, as each one's coverage shows, and unlike surfaces in their slab's thickness and in how fully they're ended."], "members": [{"member": "SiH4", "note": "0.8 per nm²; no bond to the surface; the search also met a lower product of a reaction, at -1.65 eV in r²SCAN+rVV10; that product may have a partly filled band, so its energy may depend more than usual on the coverage; its class is unchecked against measurements; its own record has a doubt", "r²SCAN+rVV10": -0.22, "rev-vdW-DF2": -0.19, "RPBE-D3": -0.18, "HSE06-D3": -0.26, "ωB97M-V": -0.23}, {"member": "SiH2Cl2", "note": "0.8 per nm²; no bond to the surface; the search also met a lower product of a reaction, at -1.73 eV in r²SCAN+rVV10; that product may have a partly filled band, so its energy may depend more than usual on the coverage; its class is unchecked against measurements; its own record has a doubt", "r²SCAN+rVV10": -0.37, "rev-vdW-DF2": -0.3, "RPBE-D3": -0.28, "HSE06-D3": -0.42, "ωB97M-V": -0.39}, {"member": "SiHCl3", "note": "0.8 per nm²; no bond to the surface; the search also met a lower product of a reaction, at -1.00 eV in r²SCAN+rVV10; that product may have a partly filled band, so its energy may depend more than usual on the coverage; its class is unchecked against measurements; its own record has a doubt", "r²SCAN+rVV10": -0.43, "rev-vdW-DF2": -0.34, "RPBE-D3": -0.33, "HSE06-D3": -0.5, "ωB97M-V": -0.43}, {"member": "SiCl4", "note": "0.8 per nm²; no bond to the surface; the search also met a lower product of a reaction, at -1.22 eV in r²SCAN+rVV10; its class is unchecked against measurements", "r²SCAN+rVV10": -0.45, "rev-vdW-DF2": -0.35, "RPBE-D3": -0.35, "HSE06-D3": -0.53, "ωB97M-V": -0.46}], "agreement": {"margin": 0.05, "all methods": {"on_each_member's_sign": {"agree": 4, "disagree": 0}, "on_each_pair's_order": {"agree": 3, "disagree": 0, "too_close_to_tell": 3}}, "rev-vdW-DF2 against r²SCAN+rVV10": {"on_each_member's_sign": {"agree": 4, "disagree": 0}, "on_each_pair's_order": {"agree": 3, "disagree": 0, "too_close_to_tell": 3}, "mean_difference": 0.0725, "mean_absolute_difference_as_percent_of_the_mean_size": 19.7, "mean_absolute_difference_in_changes_between_members_as_percent_of_their_mean_size": 30.7}, "RPBE-D3 against r²SCAN+rVV10": {"on_each_member's_sign": {"agree": 4, "disagree": 0}, "on_each_pair's_order": {"agree": 4, "disagree": 0, "too_close_to_tell": 2}, "mean_difference": 0.0825, "mean_absolute_difference_as_percent_of_the_mean_size": 22.4, "mean_absolute_difference_in_changes_between_members_as_percent_of_their_mean_size": 25.3}, "HSE06-D3 against r²SCAN+rVV10": {"on_each_member's_sign": {"agree": 4, "disagree": 0}, "on_each_pair's_order": {"agree": 5, "disagree": 0, "too_close_to_tell": 1}, "mean_difference": -0.06, "mean_absolute_difference_as_percent_of_the_mean_size": 16.3, "mean_absolute_difference_in_changes_between_members_as_percent_of_their_mean_size": 18.7}, "ωB97M-V against r²SCAN+rVV10": {"on_each_member's_sign": {"agree": 4, "disagree": 0}, "on_each_pair's_order": {"agree": 4, "disagree": 0, "too_close_to_tell": 2}, "mean_difference": -0.01, "mean_absolute_difference_as_percent_of_the_mean_size": 2.7, "mean_absolute_difference_in_changes_between_members_as_percent_of_their_mean_size": 8.0}}}]}